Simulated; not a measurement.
{"material": "Fm-3m PtSn₂(110) on Pnma Na₂S₅(110)", "family": "metals on semiconductors and insulators", "design": {"substrate": "Na2S5", "film": "PtSn2", "fit": 1}, "method": "One abrupt interface between two stoichiometric slabs in vacuum, at 0 K, with the film strained to the substrate. Indices are on the axes of each space group's standard setting. Each crystal was relaxed beforehand in r²SCAN+rVV10 in VASP. The learned potential PET-MAD ranked its faces and endings, and with D3 chose the arrangement, and but for magnetic metals and some other magnets set the film's thinning and inner displacements and each slab's far face, which DFT holds as they are. r²SCAN+rVV10 in our DFT code (PAW, 480 eV, dipole correction) relaxed up to 6 Å on each side of the interface, and the same atoms of each slab alone, for up to three pairs of endings. The values are those of the pair with the highest work of separation less the cost of its two cuts, which is the potential's less what the bare slabs gain in DFT. Band edges are those of the unstrained bulk crystals in HSE06, plus any spin–orbit shift from r²SCAN in VASP, lined up by the atoms' potentials in each slab's middle, and followed to the interface along any field there.", "check_against_measurements": {"summary": "The barriers were compared with published measurements on 249 pairs, whatever face was measured and with a pair's two barriers related by its measured gap, and were 0.45 eV off for electrons and 0.53 for holes (root mean square), with the largest misses on wide gaps. Their differences between two substrates under one metal beat predicting none, though for electrons only narrowly without the gaps of over 5 eV, but those between two metals on one substrate didn't: they were 0.44 eV off against 0.38, though 70% of those measured at 0.2 eV or more had the right sign. The works were compared with those of 62 pairs, mostly from liquid drops on ceramics or glass and then raised by 28% (the median by which the solid metals' calculated surface energies exceed their liquids' measured surface tensions), and were 0.76 J/m² too high on average, most of all on nitrides, SiC and diamond, and their differences were worse than predicting none (1.04 against 0.54 J/m²). The dipole is unchecked. Where two metals' barriers were calculated to differ by 0.65 eV or more, the measured difference was typically a third of that, so a ranking of metals is the calculation's, and may not hold in real contacts. The 25 electron barriers that were calculated at 0.6 eV or less, with 1.5 eV or more for holes, were 0.5 eV too low on average. About a fifth of the library was added after this comparison: most of its magnets, ordered alloys and semimetals, every crystal of over 24 atoms, and those with Pr, Nd or a noble gas. Eleven electron barriers with those metals, seven of them Cr's, were then 0.77 eV off, or 0.43 without Cr on BN, which was 2.2 eV too low. Three more were stopped unfinished.", "properties": {"electron barrier": {"bar": "missed, with an error in a change of substrate of 0.63 eV, against a bar of 0.40 and 1.31 for predicting no change", "least_change_taken_as_resolved": "0.65 eV"}, "hole barrier": {"bar": "missed, with an error in a change of substrate of 0.80 eV, against a bar of 0.40 and 1.71 for predicting no change", "least_change_taken_as_resolved": "0.8 eV"}}, "failed": {"a barrier's change between two metals on one substrate": "an error of 0.44 eV, against a bar of 0.40 and 0.38 for predicting no change", "work of separation": "an error in a change of 1.04 J/m², against a bar of 0.45 and 0.54 for predicting no change"}}, "known_limit": "Against measurements of liquid metals on crystals with a gap, this method's works of separation did worse than predicting no change. They are those of ideal, clean faces, and can be many times the measured ones, above all on diamond, SiC and nitrides.", "warnings": ["Only those faces of Na₂S₅ that have small cells were tried, so it may have one of lower energy.", "Nothing tests how far the two crystals would react in time, or whether this interface could be grown. Other faces, endings or oxygen contents can give very different values."], "caution": "Some of these results are doubtful; see the notes after them.", "substrate": {"formula": "Na2S5", "space_group": "Pnma", "lattice_lengths_A": [7.573, 14.385, 5.74], "face": "(110)", "cells_in_the_ending": 1, "outer_planes_before_relaxing": "NaS, S at 0.9 Å, S₃ at 1.5 Å, Na₂ at 2.2 Å (the cut goes through a plane of NaS₂, and leaves it partly filled, with NaS)", "on_the_relaxed_bare_face": "each element's outermost atom lies at a depth of 0.0 Å for S and 0.3 Å for Na", "hse06_gap_eV": 2.78, "r2scan_rvv10_gap_without_spin_orbit_coupling_eV": 1.96, "spin_orbit_coupling_included": false, "bare_ionisation_energy_eV": 5.09, "bare_electron_affinity_eV": 2.31}, "film": {"formula": "PtSn2", "space_group": "Fm-3m", "lattice_lengths_A": [6.455, 6.455, 6.455], "face": "(110)", "cells_in_the_ending": 1, "outer_planes_before_relaxing": "PtSn₂, PtSn₂ at 2.3 Å", "on_the_relaxed_bare_face": "each element's outermost atom lies at a depth of 0.0 Å for Sn and 0.3 Å for Pt", "note": "The lattice lengths are the unstrained crystal's, and the bare levels the strained film's.", "bare_work_function_eV": 4.66}, "fit": "6 cells of PtSn₂(110) on 2 of Na₂S₅(110), with [1-1-1] along [001], in 186.6 Å² and 276 atoms; the film is strained by +2.8% and +2.7% in the plane and −2.9% along its normal", "values": {"electron_barrier_eV": 1.28, "hole_barrier_eV": 1.5, "work_of_separation_J_per_m2": 0.57, "shortest_distance_across_A": 2.42, "interface_dipole_eV": 1.08}, "standard_errors": {}, "definitions": {"electron_barrier_eV": "The substrate's conduction edge less the Fermi level.", "hole_barrier_eV": "The Fermi level less the substrate's valence edge.", "work_of_separation_J_per_m2": "The energy to part the interface into two relaxed slabs, with the film still strained.", "shortest_distance_across_A": "The shortest distance between an atom of the substrate and one of the film.", "interface_dipole_eV": "How far joining raises the film's levels against the substrate's, from where a common vacuum level puts them."}, "search": ["the learned potential PET-MAD, with D3's dispersion, relaxed 32 placings, and has a work of separation of 0.66 J/m² for this one", "Na₂S₅ ends, before relaxing and in one cell of its face, in NaS, S at 0.9 Å, S₃ at 1.5 Å, Na₂ at 2.2 Å (the cut goes through a plane of NaS₂, and leaves it partly filled, with NaS)", "PtSn₂ ends, before relaxing and in one cell of its face, in PtSn₂, PtSn₂ at 2.3 Å"], "other_endings": [], "bonding": "shortest distance across 2.42 Å (Pt–S, the film's atom first); contacts within 1.17 times their covalent radii and 0.7 Å of both atoms' shortest: Pt–S 1.6 per nm² at 2.42–2.50 Å, Sn–S 2.7 per nm² at 2.49–2.73 Å, Sn–Na 2.7 per nm² at 3.11–3.52 Å, Pt–Na 0.5 per nm² at 3.11 Å", "structure": {"cell_A": [[11.479, 0.0, 0.0], [0.0, 16.257, 0.0], [0.0, 0.0, 48.0]], "symbols": "S Na S S S S Na Na S S S S S Na Na S S S S S Na Na S S S S S Na Na S S S S S Na Na S S S S S Na Na S S S S S Na Na S S S S S Na Na S S S S S Na Na S S S S S Na Na S S S S S Na Na S S S S Na S S Na S S S S Na Na S S S S S Na Na S S S S S Na Na S S S S S Na Na S S S S S Na Na S S S S S Na Na S S S S S Na Na S S S S S Na Na S S S S S Na Na S S S S S Na Na S S S S S Na Na S S S S Na S Pt Sn Sn Pt Sn Sn Pt Sn Sn Pt Sn Sn Pt Sn Sn Pt Sn Sn Pt Sn Sn Pt Sn Sn Pt Sn Sn Pt Sn Sn Pt Sn Sn Pt Sn Sn Pt Sn Sn Pt Sn Sn Pt Sn Sn Pt Sn Sn Pt Sn Sn Pt Sn Sn Pt Sn Sn Pt Sn Sn Pt Sn Sn Pt Sn Sn Pt Sn Sn Pt Sn Sn Pt Sn Sn Pt Sn Sn Pt Sn Sn Pt Sn Sn Pt Sn Sn Pt Sn Sn Pt Sn Sn Pt Sn Sn Pt Sn Sn Pt Sn Sn Pt Sn Sn Pt Sn Sn", "substrate_atoms": 168, "positions_from_the_learned_potential_A": [[4.97, 3.69, 7.28], [1.48, 5.38, 7.61], [0.86, 2.81, 8.19], [4.07, 5.0, 8.63], [4.86, 10.51, 8.74], [5.03, 6.87, 8.64], [2.9, 8.74, 9.64], [0.05, 0.57, 9.64], [0.68, 10.55, 10.05], [0.86, 6.74, 9.99], [1.56, 12.45, 10.05], [3.55, 2.2, 10.62], [4.77, 14.57, 10.75], [1.22, 3.99, 10.8], [4.08, 11.83, 11.32], [1.98, 1.23, 11.52], [0.67, 13.62, 11.53], [4.47, 3.37, 12.08], [3.87, 9.1, 12.18], [3.52, 5.22, 12.17], [0.02, 7.06, 12.78], [2.88, 15.13, 12.81], [2.23, 8.9, 13.4], [1.92, 5.04, 13.46], [1.3, 10.74, 13.5], [5.1, 0.48, 13.95], [3.82, 12.84, 14.09], [1.69, 2.29, 14.11], [4.56, 10.05, 14.81], [0.95, 15.77, 14.83], [2.23, 11.87, 14.97], [4.16, 1.61, 15.41], [4.79, 7.31, 15.46], [5.1, 3.45, 15.52], [2.87, 5.29, 16.13], [0.0, 13.42, 16.13], [0.64, 7.13, 16.75], [0.95, 3.28, 16.81], [1.57, 8.98, 16.85], [3.51, 14.97, 17.3], [4.79, 11.08, 17.44], [1.18, 0.53, 17.46], [4.05, 8.29, 18.16], [1.92, 14.0, 18.18], [0.64, 10.11, 18.32], [4.44, 16.1, 18.77], [3.82, 5.54, 18.81], [3.51, 1.69, 18.87], [0.0, 3.53, 19.48], [2.87, 11.66, 19.48], [2.23, 5.37, 20.1], [1.92, 1.51, 20.16], [1.3, 7.21, 20.2], [5.1, 13.21, 20.65], [3.82, 9.31, 20.79], [1.69, 15.02, 20.81], [4.56, 6.53, 21.51], [0.95, 12.24, 21.53], [2.23, 8.34, 21.67], [4.16, 14.34, 22.12], [4.79, 3.78, 22.16], [5.14, 16.17, 22.29], [2.87, 1.74, 22.74], [0.01, 9.96, 22.83], [0.72, 3.68, 23.35], [0.96, 16.01, 23.58], [1.54, 5.58, 23.24], [3.41, 11.41, 24.53], [4.68, 7.56, 24.1], [1.19, 13.27, 24.2], [3.9, 4.91, 24.46], [1.63, 10.64, 25.24], [0.71, 6.68, 24.77], [4.35, 12.6, 25.94], [4.0, 2.07, 25.3], [3.61, 14.58, 25.73], [0.18, 0.24, 26.23], [2.76, 8.25, 26.0], [2.39, 2.21, 26.56], [2.39, 15.11, 27.29], [1.91, 4.23, 26.49], [4.6, 8.94, 27.85], [5.67, 3.82, 26.57], [3.48, 5.32, 27.37], [10.71, 3.69, 7.28], [7.22, 5.38, 7.61], [6.6, 2.81, 8.19], [9.81, 5.0, 8.63], [10.6, 10.51, 8.74], [10.77, 6.87, 8.64], [8.64, 8.74, 9.64], [5.79, 0.57, 9.64], [6.42, 10.55, 10.05], [6.6, 6.74, 9.99], [7.3, 12.45, 10.05], [9.29, 2.2, 10.62], [10.51, 14.57, 10.75], [6.96, 3.99, 10.8], [9.82, 11.83, 11.32], [7.72, 1.23, 11.52], [6.41, 13.62, 11.53], [10.21, 3.37, 12.08], [9.61, 9.1, 12.18], [9.26, 5.22, 12.17], [5.76, 7.06, 12.78], [8.62, 15.13, 12.81], [7.97, 8.9, 13.4], [7.66, 5.04, 13.46], [7.03, 10.74, 13.5], [10.84, 0.48, 13.95], [9.56, 12.84, 14.09], [7.43, 2.29, 14.11], [10.3, 10.05, 14.81], [6.69, 15.77, 14.83], [7.97, 11.87, 14.97], [9.9, 1.61, 15.41], [10.53, 7.31, 15.46], [10.84, 3.45, 15.52], [8.61, 5.29, 16.13], [5.74, 13.42, 16.13], [6.38, 7.13, 16.75], [6.69, 3.28, 16.81], [7.31, 8.98, 16.85], [9.25, 14.97, 17.3], [10.53, 11.08, 17.44], [6.92, 0.53, 17.46], [9.79, 8.29, 18.16], [7.66, 14.0, 18.18], [6.38, 10.11, 18.32], [10.18, 16.1, 18.77], [9.56, 5.54, 18.81], [9.25, 1.69, 18.87], [5.74, 3.53, 19.48], [8.61, 11.66, 19.48], [7.97, 5.37, 20.1], [7.66, 1.51, 20.16], [7.03, 7.21, 20.2], [10.84, 13.21, 20.65], [9.56, 9.31, 20.79], [7.43, 15.02, 20.81], [10.3, 6.53, 21.51], [6.69, 12.24, 21.53], [7.97, 8.34, 21.67], [9.9, 14.34, 22.12], [10.53, 3.78, 22.16], [10.84, 16.19, 22.28], [8.61, 1.76, 22.8], [5.76, 9.92, 22.91], [6.41, 3.64, 23.44], [6.75, 15.95, 23.56], [7.25, 5.55, 23.59], [9.31, 11.6, 24.41], [10.48, 7.61, 24.08], [6.84, 13.2, 24.28], [9.78, 4.91, 24.68], [7.66, 10.62, 25.15], [6.28, 6.66, 25.05], [10.21, 12.79, 25.9], [9.6, 2.06, 25.56], [9.36, 14.68, 25.91], [5.8, 0.16, 26.12], [9.74, 9.22, 26.24], [8.14, 2.15, 27.01], [7.74, 14.8, 27.25], [8.17, 4.34, 27.29], [10.74, 6.55, 27.56], [10.8, 3.64, 27.54], [8.67, 6.96, 27.48], [0.4, 5.88, 40.44], [10.9, 3.2, 40.72], [9.03, 5.84, 40.72], [8.05, 7.23, 38.38], [10.89, 7.28, 38.43], [1.39, 4.47, 38.43], [0.4, 5.88, 36.21], [10.9, 3.2, 36.21], [9.03, 5.85, 36.21], [8.05, 7.23, 33.99], [10.9, 7.26, 33.99], [1.38, 4.49, 33.99], [0.42, 5.92, 31.8], [10.85, 3.2, 31.83], [9.03, 5.81, 31.82], [8.04, 7.34, 29.76], [10.81, 7.57, 29.87], [1.36, 4.36, 29.74], [0.4, 14.0, 40.44], [10.9, 11.33, 40.72], [9.03, 13.97, 40.72], [8.05, 15.36, 38.38], [10.89, 15.41, 38.43], [1.39, 12.6, 38.43], [0.4, 14.01, 36.21], [10.9, 11.33, 36.21], [9.03, 13.98, 36.21], [8.05, 15.36, 33.99], [10.9, 15.39, 33.99], [1.38, 12.62, 33.99], [0.39, 14.01, 31.81], [10.89, 11.4, 31.8], [9.03, 13.99, 31.73], [8.1, 15.25, 29.57], [11.04, 15.29, 29.42], [1.38, 12.68, 29.32], [4.23, 8.59, 40.44], [3.25, 5.91, 40.72], [1.38, 8.55, 40.72], [0.4, 9.94, 38.38], [3.24, 9.99, 38.43], [5.22, 7.18, 38.43], [4.23, 8.59, 36.21], [3.25, 5.91, 36.21], [1.38, 8.56, 36.21], [0.4, 9.94, 33.99], [3.25, 9.97, 33.99], [5.2, 7.2, 33.99], [4.27, 8.63, 31.8], [3.29, 5.91, 31.76], [1.48, 8.58, 31.84], [0.45, 10.05, 29.78], [3.23, 10.11, 29.59], [5.28, 7.32, 29.61], [4.23, 0.46, 40.44], [3.25, 14.04, 40.72], [1.38, 0.42, 40.72], [0.4, 1.81, 38.38], [3.24, 1.87, 38.43], [5.22, 15.31, 38.43], [4.23, 0.46, 36.21], [3.25, 14.04, 36.21], [1.38, 0.43, 36.21], [0.4, 1.81, 33.99], [3.25, 1.84, 33.99], [5.2, 15.33, 33.99], [4.19, 0.4, 31.79], [3.2, 14.05, 31.78], [1.38, 0.39, 31.8], [0.38, 1.77, 29.75], [3.18, 1.76, 29.34], [4.96, 15.33, 29.34], [8.05, 11.3, 40.44], [7.07, 8.62, 40.72], [5.2, 11.26, 40.72], [4.23, 12.65, 38.38], [7.06, 12.7, 38.43], [9.05, 9.89, 38.43], [8.05, 11.3, 36.21], [7.08, 8.62, 36.21], [5.2, 11.27, 36.21], [4.23, 12.65, 33.99], [7.08, 12.68, 33.99], [9.03, 9.91, 33.99], [8.09, 11.34, 31.82], [7.13, 8.71, 31.82], [5.25, 11.29, 31.79], [4.19, 12.67, 29.76], [6.96, 12.63, 29.42], [9.03, 10.2, 29.4], [8.05, 3.17, 40.44], [7.07, 0.49, 40.72], [5.2, 3.13, 40.72], [4.23, 4.52, 38.38], [7.06, 4.58, 38.43], [9.05, 1.76, 38.43], [8.05, 3.17, 36.21], [7.08, 0.49, 36.21], [5.2, 3.14, 36.21], [4.23, 4.52, 33.99], [7.08, 4.55, 33.99], [9.03, 1.78, 33.99], [8.0, 3.09, 31.69], [7.01, 0.36, 31.68], [5.11, 3.09, 31.71], [4.18, 4.52, 29.53], [6.99, 4.67, 29.65], [9.13, 1.55, 29.62]], "relaxed_positions_A": [[4.97, 3.69, 7.28], [1.48, 5.38, 7.61], [0.86, 2.81, 8.19], [4.07, 5.0, 8.63], [4.86, 10.51, 8.74], [5.03, 6.87, 8.64], [2.9, 8.74, 9.64], [0.05, 0.57, 9.64], [0.68, 10.55, 10.05], [0.86, 6.74, 9.99], [1.56, 12.45, 10.05], [3.55, 2.2, 10.62], [4.77, 14.57, 10.75], [1.22, 3.99, 10.8], [4.08, 11.83, 11.32], [1.98, 1.23, 11.52], [0.67, 13.62, 11.53], [4.47, 3.37, 12.08], [3.87, 9.1, 12.18], [3.52, 5.22, 12.17], [0.02, 7.06, 12.78], [2.88, 15.13, 12.81], [2.23, 8.9, 13.4], [1.92, 5.04, 13.46], [1.3, 10.74, 13.5], [5.1, 0.48, 13.95], [3.82, 12.84, 14.09], [1.69, 2.29, 14.11], [4.56, 10.05, 14.81], [0.95, 15.77, 14.83], [2.23, 11.87, 14.97], [4.16, 1.61, 15.41], [4.79, 7.31, 15.46], [5.1, 3.45, 15.52], [2.87, 5.29, 16.13], [0.0, 13.42, 16.13], [0.64, 7.13, 16.75], [0.95, 3.28, 16.81], [1.57, 8.98, 16.85], [3.51, 14.97, 17.3], [4.79, 11.08, 17.44], [1.18, 0.53, 17.46], [4.05, 8.29, 18.16], [1.92, 14.0, 18.18], [0.64, 10.11, 18.32], [4.44, 16.1, 18.77], [3.82, 5.54, 18.81], [3.51, 1.69, 18.87], [0.0, 3.53, 19.48], [2.87, 11.66, 19.48], [2.23, 5.37, 20.1], [1.92, 1.51, 20.16], [1.3, 7.21, 20.2], [5.1, 13.21, 20.65], [3.82, 9.31, 20.79], [1.69, 15.02, 20.81], [4.56, 6.53, 21.51], [0.95, 12.24, 21.53], [2.23, 8.34, 21.67], [4.16, 14.34, 22.12], [4.79, 3.78, 22.16], [5.14, 16.16, 22.26], [2.88, 1.73, 22.78], [-0.0, 9.96, 22.82], [0.7, 3.67, 23.39], [0.97, 16.01, 23.53], [1.57, 5.55, 23.27], [3.45, 11.42, 24.32], [4.68, 7.55, 24.09], [1.18, 13.27, 24.32], [3.93, 4.86, 24.55], [1.75, 10.5, 25.03], [0.73, 6.65, 24.79], [4.35, 12.52, 25.84], [4.07, 1.95, 25.3], [3.54, 14.43, 25.83], [0.06, 0.21, 26.18], [2.83, 8.18, 26.09], [2.45, 2.11, 26.55], [1.83, 14.43, 27.03], [1.95, 4.1, 26.51], [4.63, 8.95, 27.93], [5.76, 3.62, 26.75], [3.52, 5.21, 27.37], [10.71, 3.69, 7.28], [7.22, 5.38, 7.61], [6.6, 2.81, 8.19], [9.81, 5.0, 8.63], [10.6, 10.51, 8.74], [10.77, 6.87, 8.64], [8.64, 8.74, 9.64], [5.79, 0.57, 9.64], [6.42, 10.55, 10.05], [6.6, 6.74, 9.99], [7.3, 12.45, 10.05], [9.29, 2.2, 10.62], [10.51, 14.57, 10.75], [6.96, 3.99, 10.8], [9.82, 11.83, 11.32], [7.72, 1.23, 11.52], [6.41, 13.62, 11.53], [10.21, 3.37, 12.08], [9.61, 9.1, 12.18], [9.26, 5.22, 12.17], [5.76, 7.06, 12.78], [8.62, 15.13, 12.81], [7.97, 8.9, 13.4], [7.66, 5.04, 13.46], [7.03, 10.74, 13.5], [10.84, 0.48, 13.95], [9.56, 12.84, 14.09], [7.43, 2.29, 14.11], [10.3, 10.05, 14.81], [6.69, 15.77, 14.83], [7.97, 11.87, 14.97], [9.9, 1.61, 15.41], [10.53, 7.31, 15.46], [10.84, 3.45, 15.52], [8.61, 5.29, 16.13], [5.74, 13.42, 16.13], [6.38, 7.13, 16.75], [6.69, 3.28, 16.81], [7.31, 8.98, 16.85], [9.25, 14.97, 17.3], [10.53, 11.08, 17.44], [6.92, 0.53, 17.46], [9.79, 8.29, 18.16], [7.66, 14.0, 18.18], [6.38, 10.11, 18.32], [10.18, 16.1, 18.77], [9.56, 5.54, 18.81], [9.25, 1.69, 18.87], [5.74, 3.53, 19.48], [8.61, 11.66, 19.48], [7.97, 5.37, 20.1], [7.66, 1.51, 20.16], [7.03, 7.21, 20.2], [10.84, 13.21, 20.65], [9.56, 9.31, 20.79], [7.43, 15.02, 20.81], [10.3, 6.53, 21.51], [6.69, 12.24, 21.53], [7.97, 8.34, 21.67], [9.9, 14.34, 22.12], [10.53, 3.78, 22.16], [10.85, 16.18, 22.23], [8.62, 1.74, 22.9], [5.72, 9.93, 22.93], [6.41, 3.66, 23.45], [6.72, 15.94, 23.58], [7.26, 5.56, 23.56], [9.28, 11.56, 24.24], [10.51, 7.59, 24.07], [6.83, 13.2, 24.34], [9.73, 4.88, 24.72], [7.66, 10.55, 25.02], [6.28, 6.64, 25.02], [10.2, 12.7, 25.74], [9.57, 2.13, 25.61], [9.25, 14.57, 25.82], [5.87, 0.06, 26.26], [9.72, 9.24, 26.23], [8.09, 2.0, 27.07], [7.75, 14.54, 27.26], [8.22, 4.72, 27.33], [10.76, 6.73, 27.54], [10.77, 3.67, 27.58], [8.68, 6.83, 27.57], [0.4, 5.88, 40.52], [10.9, 3.2, 40.79], [9.03, 5.85, 40.79], [8.05, 7.24, 38.45], [10.89, 7.29, 38.5], [1.39, 4.48, 38.5], [0.4, 5.88, 36.28], [10.9, 3.2, 36.28], [9.03, 5.85, 36.28], [8.05, 7.24, 34.07], [10.9, 7.27, 34.07], [1.38, 4.5, 34.07], [0.43, 5.92, 31.89], [10.86, 3.21, 31.89], [9.0, 5.82, 31.86], [8.02, 7.41, 29.83], [10.82, 7.6, 29.96], [1.38, 4.38, 29.78], [0.4, 14.01, 40.52], [10.9, 11.33, 40.79], [9.03, 13.98, 40.79], [8.05, 15.37, 38.45], [10.89, 15.42, 38.5], [1.39, 12.61, 38.5], [0.4, 14.01, 36.28], [10.9, 11.33, 36.28], [9.03, 13.98, 36.28], [8.05, 15.37, 34.07], [10.9, 15.4, 34.07], [1.38, 12.63, 34.07], [0.39, 14.05, 31.9], [10.89, 11.42, 31.87], [9.0, 14.02, 31.79], [8.03, 15.26, 29.64], [11.0, 15.31, 29.46], [1.4, 12.74, 29.36], [4.22, 8.59, 40.52], [3.25, 5.91, 40.79], [1.38, 8.56, 40.79], [0.4, 9.95, 38.45], [3.23, 10.0, 38.5], [5.22, 7.19, 38.5], [4.23, 8.59, 36.28], [3.25, 5.91, 36.28], [1.38, 8.56, 36.28], [0.4, 9.95, 34.07], [3.25, 9.98, 34.07], [5.2, 7.21, 34.07], [4.27, 8.63, 31.89], [3.31, 5.9, 31.81], [1.49, 8.6, 31.9], [0.46, 10.07, 29.87], [3.24, 10.16, 29.64], [5.26, 7.3, 29.67], [4.22, 0.46, 40.52], [3.25, 14.04, 40.79], [1.38, 0.43, 40.79], [0.4, 1.82, 38.45], [3.23, 1.87, 38.5], [5.22, 15.32, 38.5], [4.23, 0.46, 36.28], [3.25, 14.04, 36.28], [1.38, 0.44, 36.28], [0.4, 1.82, 34.07], [3.25, 1.85, 34.07], [5.2, 15.34, 34.07], [4.18, 0.41, 31.91], [3.22, 14.06, 31.86], [1.35, 0.41, 31.85], [0.35, 1.8, 29.83], [3.23, 1.74, 29.51], [5.09, 15.32, 29.48], [8.05, 11.3, 40.52], [7.07, 8.62, 40.79], [5.2, 11.27, 40.79], [4.23, 12.66, 38.45], [7.06, 12.71, 38.5], [9.05, 9.9, 38.5], [8.05, 11.3, 36.28], [7.08, 8.62, 36.28], [5.2, 11.27, 36.28], [4.23, 12.66, 34.07], [7.08, 12.69, 34.07], [9.03, 9.92, 34.07], [8.09, 11.34, 31.91], [7.12, 8.73, 31.89], [5.24, 11.3, 31.87], [4.22, 12.71, 29.86], [6.99, 12.58, 29.49], [9.0, 10.17, 29.47], [8.05, 3.17, 40.52], [7.07, 0.5, 40.79], [5.2, 3.14, 40.79], [4.23, 4.53, 38.45], [7.06, 4.58, 38.5], [9.05, 1.77, 38.5], [8.05, 3.17, 36.28], [7.08, 0.5, 36.28], [5.2, 3.15, 36.28], [4.23, 4.53, 34.07], [7.08, 4.56, 34.07], [9.03, 1.79, 34.07], [8.01, 3.09, 31.8], [7.04, 0.39, 31.75], [5.12, 3.09, 31.8], [4.21, 4.46, 29.61], [7.02, 4.67, 29.72], [9.09, 1.55, 29.58]], "largest_force_eV_per_A": 0.018}, "notes_on_the_results": {"warnings": ["Na₂S₅'s bare levels, and so the dipole, are those of its partly filled plane, and may be far from a real surface's. So may the line-up, where the crystals hardly bond.", "The joined cell has rearranged, moving an atom of S in Na₂S₅ by 3.3 Å, and another search could end elsewhere.", "The crystals have begun to react or mix, and the values include that. These atoms have lost at least half of their shortest bonds to their own crystal, and are bonded to the other: 3 S of Na₂S₅ (from S to Sn) and 1 S of Na₂S₅ (from S to Pt)."]}, "run_times": ["structure search with the learned potential PET-MAD and D3 (276 atoms): 607 s on 16 vCPUs (AMD EPYC).", "r²SCAN+rVV10 potentials and edges of a bulk crystal in our DFT code (28 atoms): 12 s on 16 vCPUs (AMD EPYC).", "HSE06 band edges of a bulk crystal in our DFT code (28 atoms): 9 s on 60 vCPUs (AMD EPYC).", "r²SCAN+rVV10 relaxation of a slab in our DFT code (276 atoms): 1,066 s on 60 vCPUs (Intel Xeon).", "r²SCAN+rVV10 single point of a slab in our DFT code (276 atoms): 773 s on 60 vCPUs (Intel Xeon).", "r²SCAN+rVV10 relaxation of a slab in our DFT code, 2 runs (108 to 168 atoms): 284 to 382 s each on 16 vCPUs (Intel Xeon).", "r²SCAN+rVV10 single point of a slab in our DFT code, 2 runs (108 to 168 atoms): 217 to 244 s each on 16 vCPUs (Intel Xeon)."]}